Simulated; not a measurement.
{"formula": "Mn3B", "space_group": "I-4", "property": "a calculation that gave no result", "of": {"calculation": "magnetocrystalline anisotropy", "settings": {"functional": "r2SCAN", "self-consistent": false}}, "method": {"name": "magnetocrystalline anisotropy, for the crystal as relaxed in r²SCAN", "program": "dft"}, "notes": ["The remaining notes are on the crystal's structure and ground state.", "A non-collinear magnetic order, of which none was calculated, may be lower.", "r²SCAN can give a metal moments that are too large, or that the real one lacks, and can choose the wrong order."], "caution": "The crystal's structure or ground state is in some doubt; see the notes after the results.", "structure": {"cell": {"a": 8.713, "c": 4.301}, "sites": [["Mn", "8g", 0.0207, 0.1409, 0.2365], ["Mn", "8g", 0.0843, 0.6034, 1.0056], ["Mn", "8g", 0.1801, 0.7188, 0.5153], ["B", "8g", 0.0372, 0.2072, 0.7371]], "relaxed_in": "r²SCAN", "starting_structure": "a guess, made by putting other elements into another crystal's structure, and relaxing or resizing it with learned potentials"}, "ground_state": {"method": "r²SCAN", "program": "dft", "energy_above_hull_meV_per_atom": 88, "magnetic_order": "antiferromagnetic", "kind_of_order_is_decided_in_this_method": false}, "notes_on_the_results": {"notes": ["The anisotropy is not settled, since the spins' response to spin–orbit coupling comes out unstable. An unstable response may be the method's fault, or the calculated collinear order may be no minimum.", "The remaining notes are on the crystal's structure and ground state.", "Another structure of this formula, one built by analogy with a form of Tc₃B, in space group Cmcm, lies 70 meV per atom below the crystal.", "The magnetic order is undecided, since the lowest states are too close to rank with confidence.", "In its magnetic order, a distortion strains the crystal by up to 0.6% and shifts atoms by up to 0.05 Å, which is averaged out in the structure that is given."]}, "run_times": {"this_calculation": ["r²SCAN single point with force-theorem magnetic anisotropy, stopped by an error, 2 runs (16 atoms, 270 k-points, spin-polarised): 4.2 to 4.5 min each on 16 vCPUs (AMD EPYC).", "r²SCAN single point with force-theorem magnetic anisotropy, stopped by an error (16 atoms, 270 k-points, spin-polarised): 4.5 min on 32 vCPUs (AMD EPYC).", "Together these used 4.7 vCPU-hours."]}}